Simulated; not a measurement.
{"material": "Pm-3m ScPd₃(110) on Pm-3m Rb₃AuO(110)", "family": "metals on semiconductors and insulators", "design": {"substrate": "Rb3AuO", "film": "ScPd3", "fit": 1}, "method": "One abrupt interface between two stoichiometric slabs in vacuum, at 0 K, with the film strained to the substrate. Indices are on the axes of each space group's standard setting. Each crystal was relaxed beforehand in r²SCAN+rVV10 in VASP. The learned potential PET-MAD ranked its faces and endings, and with D3 chose the arrangement, and but for magnetic metals and some other magnets set the film's thinning and inner displacements and each slab's far face, which DFT holds as they are. r²SCAN+rVV10 in our DFT code (PAW, 480 eV, dipole correction) relaxed up to 6 Å on each side of the interface, and the same atoms of each slab alone, for up to three pairs of endings. The values are those of the pair with the highest work of separation less the cost of its two cuts, which is the potential's less what the bare slabs gain in DFT. Band edges are those of the unstrained bulk crystals in HSE06, plus any spin–orbit shift from r²SCAN in VASP, lined up by the atoms' potentials in each slab's middle, and followed to the interface along any field there.", "check_against_measurements": {"summary": "The barriers were compared with published measurements on 249 pairs, whatever face was measured and with a pair's two barriers related by its measured gap, and were 0.45 eV off for electrons and 0.53 for holes (root mean square), with the largest misses on wide gaps. Their differences between two substrates under one metal beat predicting none, though for electrons only narrowly without the gaps of over 5 eV, but those between two metals on one substrate didn't: they were 0.44 eV off against 0.38, though 70% of those measured at 0.2 eV or more had the right sign. The works were compared with those of 62 pairs, mostly from liquid drops on ceramics or glass and then raised by 28% (the median by which the solid metals' calculated surface energies exceed their liquids' measured surface tensions), and were 0.76 J/m² too high on average, most of all on nitrides, SiC and diamond, and their differences were worse than predicting none (1.04 against 0.54 J/m²). The dipole is unchecked. Where two metals' barriers were calculated to differ by 0.65 eV or more, the measured difference was typically a third of that, so a ranking of metals is the calculation's, and may not hold in real contacts. The 25 electron barriers that were calculated at 0.6 eV or less, with 1.5 eV or more for holes, were 0.5 eV too low on average. About a fifth of the library was added after this comparison: most of its magnets, ordered alloys and semimetals, every crystal of over 24 atoms, and those with Pr, Nd or a noble gas. Eleven electron barriers with those metals, seven of them Cr's, were then 0.77 eV off, or 0.43 without Cr on BN, which was 2.2 eV too low. Three more were stopped unfinished.", "properties": {"electron barrier": {"bar": "missed, with an error in a change of substrate of 0.63 eV, against a bar of 0.40 and 1.31 for predicting no change", "least_change_taken_as_resolved": "0.65 eV"}, "hole barrier": {"bar": "missed, with an error in a change of substrate of 0.80 eV, against a bar of 0.40 and 1.71 for predicting no change", "least_change_taken_as_resolved": "0.8 eV"}}, "failed": {"a barrier's change between two metals on one substrate": "an error of 0.44 eV, against a bar of 0.40 and 0.38 for predicting no change", "work of separation": "an error in a change of 1.04 J/m², against a bar of 0.45 and 0.54 for predicting no change"}}, "known_limit": "Against measurements of liquid metals on crystals with a gap, this method's works of separation did worse than predicting no change. They are those of ideal, clean faces, and can be many times the measured ones, above all on diamond, SiC and nitrides.", "warnings": ["Nothing tests how far the two crystals would react in time, or whether this interface could be grown. Other faces, endings or oxygen contents can give very different values."], "caution": "Some of these results are doubtful; see the notes after them.", "substrate": {"formula": "Rb3AuO", "space_group": "Pm-3m", "lattice_lengths_A": [5.462, 5.462, 5.462], "face": "(110)", "cells_in_the_ending": 1, "outer_planes_before_relaxing": "Rb, RbAuO at 1.9 Å (the cut goes through a plane of Rb₂, and leaves it partly filled, with Rb)", "on_the_relaxed_bare_face": "each element's outermost atom lies at a depth of 0.0 Å for Rb, 1.4 Å for O and 1.7 Å for Au", "hse06_gap_eV": 0.97, "r2scan_rvv10_gap_without_spin_orbit_coupling_eV": 0.21, "spin_orbit_coupling_included": true, "bare_ionisation_energy_eV": 1.97, "bare_electron_affinity_eV": 1.0}, "film": {"formula": "ScPd3", "space_group": "Pm-3m", "lattice_lengths_A": [3.966, 3.966, 3.966], "face": "(110)", "cells_in_the_ending": 1, "outer_planes_before_relaxing": "ScPd, Pd₂ at 1.4 Å, ScPd at 2.8 Å", "on_the_relaxed_bare_face": "each element's outermost atom lies at a depth of 0.0 Å for Pd and 0.1 Å for Sc", "note": "The lattice lengths are the unstrained crystal's, and the bare levels the strained film's.", "bare_work_function_eV": 3.75}, "fit": "2 cells of ScPd₃(110) on 1 of Rb₃AuO(110), with [1-10] along [001], in 42.2 Å² and 70 atoms; the film is strained by −2.6% and −2.6% in the plane and +2.7% along its normal", "values": {"electron_barrier_eV": -0.25, "hole_barrier_eV": 1.22, "work_of_separation_J_per_m2": 1.53, "shortest_distance_across_A": 1.88, "interface_dipole_eV": 3.0}, "standard_errors": {"electron_barrier_eV": 0.25, "hole_barrier_eV": 0.25, "interface_dipole_eV": 0.25}, "definitions": {"electron_barrier_eV": "The substrate's conduction edge less the Fermi level.", "hole_barrier_eV": "The Fermi level less the substrate's valence edge.", "work_of_separation_J_per_m2": "The energy to part the interface into two relaxed slabs, with the film still strained.", "shortest_distance_across_A": "The shortest distance between an atom of the substrate and one of the film.", "interface_dipole_eV": "How far joining raises the film's levels against the substrate's, from where a common vacuum level puts them.", "standard_errors": "Rough allowances for tied endings, a field in a slab, charge in r²SCAN's bands or a semimetal's gap on the k-mesh. They aren't statistical, and leave out the method's own error."}, "search": ["the learned potential PET-MAD, with D3's dispersion, relaxed 30 placings of 3 pairs of endings, and has a work of separation of 1.80 J/m² for this one", "Rb₃AuO ends, before relaxing and in one cell of its face, in Rb, RbAuO at 1.9 Å (the cut goes through a plane of Rb₂, and leaves it partly filled, with Rb)", "ScPd₃ ends, before relaxing and in one cell of its face, in ScPd, Pd₂ at 1.4 Å, ScPd at 2.8 Å"], "other_endings": ["in the same DFT with ScPd₃ ending in Pd₂, ScPd at 1.4 Å, Pd₂ at 2.8 Å, which ranks 0.37 J/m² behind: electron barrier −0.15 eV, hole barrier 1.12 eV, dipole +3.66 eV and work of separation 1.16 J/m², with a bare work function of 4.51 eV for ScPd₃ and Pd–O nearest across (its joined cell's furthest atom, of Rb, moved 2.42 Å; less sure, for charge in r²SCAN's own bands, a negative barrier and a rearranged joined cell)", "in the same DFT with ScPd₃ ending in Pd, ScPd at 1.4 Å, Pd₂ at 2.8 Å (the cut goes through a plane of Pd₂, and leaves it partly filled, with Pd), which ranks 0.55 J/m² behind: electron barrier 0.04 eV, hole barrier 0.93 eV, dipole +3.10 eV and work of separation 1.15 J/m², with a bare work function of 4.14 eV for ScPd₃ and Pd–O nearest across (its joined cell's furthest atom, of Rb, moved 1.78 Å; less sure, for charge in r²SCAN's own bands and a rearranged joined cell)"], "bonding": "shortest distance across 1.88 Å (Sc–O, the film's atom first); contacts within 1.17 times their covalent radii and 0.7 Å of both atoms' shortest: Sc–O 2.4 per nm² at 1.88 Å, Sc–Au 2.4 per nm² at 2.69 Å, Pd–Rb 9.5 per nm² at 3.09–3.21 Å", "structure": {"cell_A": [[5.462, 0.0, 0.0], [0.0, 7.725, 0.0], [0.0, 0.0, 50.4]], "symbols": "Rb Rb Au O Rb Rb Rb Au O Rb Rb Rb Au O Rb Rb Rb Au O Rb Rb Rb Au O Rb Rb Rb Au O Rb Pd Pd Sc Pd Pd Pd Sc Pd Pd Pd Sc Pd Pd Pd Sc Pd Pd Pd Sc Pd Pd Pd Sc Pd Pd Pd Sc Pd Pd Pd Sc Pd Pd Pd Sc Pd Pd Pd Sc Pd", "substrate_atoms": 30, "positions_from_the_learned_potential_A": [[2.73, 2.15, 7.13], [0.0, 7.26, 8.55], [5.46, 3.55, 8.89], [2.73, 0.12, 8.6], [2.73, 5.57, 10.31], [2.74, 1.66, 10.81], [0.0, 3.86, 12.47], [0.0, 0.0, 12.47], [2.73, 3.86, 12.47], [2.73, 1.93, 14.4], [2.73, 5.79, 14.4], [0.0, 0.0, 16.33], [0.0, 3.86, 16.33], [2.73, 0.0, 16.33], [2.73, 5.79, 18.26], [2.73, 1.93, 18.26], [0.0, 3.86, 20.2], [0.0, 0.0, 20.2], [2.73, 3.86, 20.2], [2.73, 1.93, 22.13], [2.73, 5.79, 22.13], [0.0, 0.0, 24.06], [0.0, 3.86, 24.06], [2.73, 0.0, 24.06], [2.74, 5.59, 25.7], [2.75, 2.14, 25.66], [0.11, 2.15, 28.12], [2.89, 0.04, 28.06], [2.5, 3.91, 28.27], [0.12, 5.67, 28.15], [1.27, 1.98, 43.26], [3.98, 1.97, 43.27], [2.63, 0.04, 41.93], [5.36, 0.05, 41.88], [3.99, 1.98, 40.46], [1.26, 1.98, 40.46], [5.36, 0.04, 39.07], [2.62, 0.05, 39.05], [1.26, 1.98, 37.64], [3.99, 1.98, 37.64], [2.62, 0.04, 36.2], [5.36, 0.04, 36.2], [3.99, 1.97, 34.78], [1.26, 1.98, 34.78], [5.36, 0.04, 33.34], [2.63, 0.05, 33.38], [1.28, 1.99, 31.88], [3.97, 1.99, 31.88], [2.61, 0.04, 30.7], [5.35, 0.05, 30.56], [1.27, 5.84, 43.26], [3.98, 5.84, 43.27], [2.63, 3.91, 41.93], [5.36, 3.91, 41.88], [3.99, 5.84, 40.46], [1.26, 5.84, 40.46], [5.36, 3.91, 39.07], [2.62, 3.91, 39.05], [1.26, 5.84, 37.64], [3.99, 5.84, 37.64], [2.62, 3.91, 36.2], [5.36, 3.91, 36.2], [3.99, 5.84, 34.78], [1.26, 5.84, 34.78], [5.35, 3.9, 33.43], [2.62, 3.91, 33.32], [1.28, 5.83, 31.88], [3.97, 5.83, 31.87], [2.65, 3.9, 30.13], [5.37, 3.9, 30.71]], "relaxed_positions_A": [[2.73, 2.15, 7.13], [0.0, 7.26, 8.55], [5.46, 3.55, 8.89], [2.73, 0.12, 8.6], [2.73, 5.57, 10.31], [2.74, 1.66, 10.81], [0.0, 3.86, 12.47], [0.0, 0.0, 12.47], [2.73, 3.86, 12.47], [2.73, 1.93, 14.4], [2.73, 5.79, 14.4], [0.0, 0.0, 16.33], [0.0, 3.86, 16.33], [2.73, 0.0, 16.33], [2.73, 5.79, 18.26], [2.73, 1.93, 18.26], [0.0, 3.86, 20.2], [0.0, 0.0, 20.2], [2.73, 3.86, 20.2], [2.73, 1.93, 22.13], [2.73, 5.79, 22.13], [0.0, 0.0, 24.06], [0.0, 3.86, 24.06], [2.73, 0.0, 24.06], [2.74, 5.59, 25.72], [2.74, 2.14, 25.69], [0.1, 2.17, 28.15], [2.92, 0.03, 28.1], [2.54, 3.9, 28.29], [0.1, 5.65, 28.16], [1.27, 1.97, 43.31], [3.98, 1.97, 43.31], [2.62, 0.04, 41.98], [5.35, 0.04, 41.92], [3.99, 1.98, 40.51], [1.26, 1.98, 40.51], [5.35, 0.04, 39.12], [2.62, 0.04, 39.09], [1.25, 1.98, 37.69], [3.99, 1.98, 37.69], [2.62, 0.04, 36.25], [5.35, 0.04, 36.25], [3.98, 1.98, 34.81], [1.26, 1.98, 34.81], [5.35, 0.04, 33.41], [2.62, 0.04, 33.41], [1.27, 1.98, 31.9], [3.98, 1.99, 31.91], [2.61, 0.04, 30.76], [5.33, 0.05, 30.55], [1.27, 5.84, 43.31], [3.98, 5.84, 43.31], [2.62, 3.91, 41.98], [5.35, 3.91, 41.92], [3.99, 5.84, 40.51], [1.26, 5.84, 40.51], [5.35, 3.91, 39.12], [2.62, 3.91, 39.09], [1.25, 5.84, 37.69], [3.99, 5.84, 37.69], [2.62, 3.91, 36.25], [5.35, 3.91, 36.25], [3.98, 5.84, 34.81], [1.26, 5.84, 34.81], [5.35, 3.91, 33.49], [2.62, 3.91, 33.33], [1.27, 5.83, 31.9], [3.98, 5.83, 31.9], [2.66, 3.9, 30.17], [5.36, 3.9, 30.71]], "largest_force_eV_per_A": 0.018}, "notes_on_the_results": {"warnings": ["Rb₃AuO's bare levels, and so the dipole, are those of its partly filled plane, and may be far from a real surface's. So may the line-up, where the crystals hardly bond.", "The Fermi level has reached r²SCAN's own conduction band, whose carriers hold it back, so the barriers are less sure. The edges are read just behind the relaxed atoms.", "A negative barrier's size isn't reliable, since the edges were corrected after the charge had settled, and the k-mesh misses the band's extremum. It means that there is little or no barrier, and that the other is about the gap.", "The joined cell has rearranged, moving an atom of Rb in Rb₃AuO by 3.1 Å, and another search could end elsewhere."]}, "run_times": ["structure search with the learned potential PET-MAD and D3 (70 atoms): 213 s on 16 vCPUs (AMD EPYC).", "r²SCAN+rVV10 potentials and edges of a bulk crystal in our DFT code (5 atoms): 10 s on 16 vCPUs (Intel Xeon).", "HSE06 band edges of a bulk crystal in our DFT code (5 atoms): 9 s on 16 vCPUs (AMD EPYC).", "r²SCAN+rVV10 relaxation of a slab in our DFT code, 7 runs (30 to 70 atoms): 37 to 244 s each on 16 vCPUs (AMD EPYC).", "r²SCAN+rVV10 single point of a slab in our DFT code, 7 runs (30 to 70 atoms): 37 to 457 s each on 16 vCPUs (Intel Xeon)."]}